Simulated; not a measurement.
{"material": "R-3c NdAlO₃(11-20) on R3m GeTe(11-20)", "family": "junctions of semiconductors and insulators", "design": {"substrate": "GeTe", "film": "NdAlO3", "fit": 1}, "method": "One abrupt interface between two stoichiometric slabs in vacuum, at 0 K, with the film strained to the substrate. Indices are on the axes of each space group's standard setting. Each crystal was relaxed beforehand in r²SCAN+rVV10 in VASP. The learned potential PET-MAD ranked its faces and endings, and with D3 chose the arrangement, and but for magnetic metals and some other magnets set the film's thinning and inner displacements and each slab's far face, which DFT holds as they are. r²SCAN+rVV10 in our DFT code (PAW, 480 eV, dipole correction) relaxed up to 6 Å on each side of the interface, and the same atoms of each slab alone, for up to three pairs of endings. The values are those of the pair with the highest work of separation less the cost of its two cuts, which is the potential's less what the bare slabs gain in DFT. Band edges are those of the unstrained bulk crystals in HSE06, plus any spin–orbit shift, lined up by the atoms' potentials in each slab's middle, and followed to the interface along any field there. The spin–orbit shifts of GeTe are HSE06's own, on that build. They're how far the whole zone's edges move, against the mean potential, when the coupling is turned on. The spin–orbit shifts of NdAlO₃ are from r²SCAN in VASP.", "check_against_measurements": {"summary": "The valence offsets were compared with published measurements on 103 pairs, whatever face was measured, and the conduction offsets on 40, many of them derived from measured gaps. They were 0.91 and 0.93 eV off (root mean square). Half of the valence offsets were within 0.38 eV, but 19 missed by over 1 eV, and the worst by 3.9 eV. Sorted afterwards, those with a face that is said to be made neutral by a partly filled plane, or with a warning of a field, did no better than predicting no change, and those with a gap of over 6 eV were about 1.2 eV off. The work and the dipole are unchecked. About a fifth of the library was added after this comparison: most of its magnets, ordered alloys and semimetals, every crystal of over 24 atoms, and those with Pr, Nd or a noble gas.", "properties": {"valence offset": {"bar": "missed, with a mean error in a change of 0.92 eV, against a bar of 0.35 and 1.76 for predicting no change", "least_change_taken_as_resolved": "0.95 eV"}, "conduction offset": {"bar": "missed, with a mean error in a change of 0.70 eV, against a bar of 0.35 and 1.42 for predicting no change", "least_change_taken_as_resolved": "0.95 eV"}}}, "known_limit": "Our DFT code often warns that a k-mesh, which is shifted off Γ, lacks the crystal's symmetry. For 107 bulk crystals with that warning, the HSE06 gaps were within 0.1 eV of VASP's. Its effect on the slabs is untested.", "warnings": ["The 4f electrons of Nd are held in the core, as for a trivalent atom, by pslibrary's PAW files with an added f projector that was set by agreement with VASP.", "In real NdAlO₃, 4f levels can lie inside this gap, which may then be narrower by half an eV or more, and neither code has them.", "Nothing tests how far the two crystals would react in time, or whether this interface could be grown. Other faces, endings or oxygen contents can give very different values."], "caution": "Some of these results are doubtful; see the notes after them.", "substrate": {"formula": "GeTe", "space_group": "R3m", "lattice_lengths_A": [4.177, 4.177, 10.751], "face": "(11-20)", "cells_in_the_ending": 1, "outer_planes_before_relaxing": "GeTe, GeTe at 2.1 Å", "on_the_relaxed_bare_face": "each element's outermost atom lies at a depth of 0.0 Å for Te and 0.2 Å for Ge", "hse06_gap_eV": 0.6, "r2scan_rvv10_gap_without_spin_orbit_coupling_eV": 0.55, "spin_orbit_coupling_included": true, "bare_ionisation_energy_eV": 4.65, "bare_electron_affinity_eV": 4.05}, "film": {"formula": "NdAlO3", "space_group": "R-3c", "lattice_lengths_A": [5.316, 5.316, 12.875], "face": "(11-20)", "cells_in_the_ending": 1, "outer_planes_before_relaxing": "O₂, Nd₂Al₂O at 1.2 Å, O at 1.5 Å, O₄ at 2.5 Å (the cut goes through a plane of O₄, and leaves it partly filled, with O₂)", "on_the_relaxed_bare_face": "each element's outermost atom lies at a depth of 0.0 Å for O, 0.9 Å for Nd and 1.1 Å for Al", "note": "The lattice lengths are the unstrained crystal's, and the bare levels the strained film's.", "hse06_gap_eV": 5.68, "r2scan_rvv10_gap_without_spin_orbit_coupling_eV": 4.71, "spin_orbit_coupling_included": true, "bare_ionisation_energy_eV": 7.87, "bare_electron_affinity_eV": 2.2}, "fit": "2 cells of NdAlO₃(11-20) on 3 of GeTe(11-20), with [2-201] along [1-102], in 77.8 Å² and 206 atoms; the film is strained by +1.2% and −2.8% in the plane and +0.2% along its normal", "values": {"valence_offset_eV": -3.74, "conduction_offset_eV": 1.34, "work_of_separation_J_per_m2": 0.61, "shortest_distance_across_A": 2.01, "interface_dipole_eV": -0.51, "alignment": "straddling (type I), with the lower conduction edge in GeTe and the higher valence edge in GeTe"}, "standard_errors": {}, "definitions": {"valence_offset_eV": "The film's valence edge less the substrate's.", "conduction_offset_eV": "The film's conduction edge less the substrate's.", "work_of_separation_J_per_m2": "The energy to part the interface into two relaxed slabs, with the film still strained.", "shortest_distance_across_A": "The shortest distance between an atom of the substrate and one of the film.", "interface_dipole_eV": "How far joining raises the film's levels against the substrate's, from where a common vacuum level puts them."}, "search": ["the learned potential PET-MAD, with D3's dispersion, relaxed 32 placings, and has a work of separation of 0.68 J/m² for this one", "GeTe ends, before relaxing and in one cell of its face, in GeTe, GeTe at 2.1 Å", "NdAlO₃ ends, before relaxing and in one cell of its face, in O₂, Nd₂Al₂O at 1.2 Å, O at 1.5 Å, O₄ at 2.5 Å (the cut goes through a plane of O₄, and leaves it partly filled, with O₂)", "the potential has no spin, and was given La in place of Nd"], "other_endings": [], "bonding": "shortest distance across 2.01 Å (O–Ge, the film's atom first); contacts within 1.17 times their covalent radii and 0.7 Å of both atoms' shortest: O–Ge 2.6 per nm² at 2.01–2.03 Å, Nd–Te 5.1 per nm² at 3.30–3.70 Å, Nd–Ge 1.3 per nm² at 3.62 Å", "structure": {"cell_A": [[4.6, 6.002, 0.0], [-8.358, 6.002, 0.0], [0.0, 0.0, 56.0]], "symbols": "Ge Te Ge Te Ge Te Ge Te Ge Te Ge Te Ge Te Ge Te Ge Te Ge Te Ge Te Ge Te Ge Te Ge Te Ge Te Ge Te Ge Te Ge Te Ge Te Ge Te Ge Te Ge Te Ge Te Ge Te Ge Te Ge Te Ge Te Ge Te Ge Te Ge Te Ge Te Ge Te Ge Te O O O Nd Nd Al Al O O O O O O Nd Nd Al Al O O O O O O Nd Nd Al Al O O O O O O Nd Nd Al Al O O O O O O Nd Nd Al Al O O O O O O Nd Nd Al Al O O O O O O Nd Nd Al Al O O O O O O Nd Nd Al Al O O O O O O Nd Nd Al Al O O O O O O Nd Nd Al Al O O O O O O Nd Nd Al Al O O O O O O Nd Nd Al Al O O O O O O Nd Nd Al Al O O O O O O Nd Nd Al Al O O O", "substrate_atoms": 66, "positions_from_the_learned_potential_A": [[-4.34, 6.07, 7.68], [0.07, 8.76, 7.41], [-1.96, 8.94, 9.29], [-6.56, 5.78, 9.49], [-4.13, 6.08, 11.76], [0.1, 8.8, 11.68], [-1.76, 8.99, 13.74], [-6.51, 5.79, 13.74], [-4.06, 5.99, 15.83], [0.11, 8.8, 15.83], [-1.76, 8.99, 17.92], [-6.51, 5.79, 17.92], [-4.06, 5.99, 20.01], [0.11, 8.8, 20.01], [-1.76, 8.99, 22.1], [-6.51, 5.79, 22.1], [-4.05, 6.04, 24.24], [0.08, 8.81, 24.12], [-2.02, 8.91, 26.44], [-6.58, 5.79, 26.35], [-3.82, 5.97, 28.45], [-0.03, 8.85, 28.44], [4.3, 6.07, 7.68], [-4.25, 8.76, 7.41], [2.08, 2.94, 9.29], [2.08, 5.78, 9.49], [-0.09, 0.08, 11.76], [-4.22, 8.8, 11.68], [2.28, 2.99, 13.74], [2.13, 5.79, 13.74], [4.58, 5.99, 15.83], [-4.21, 8.8, 15.83], [2.28, 2.99, 17.92], [2.13, 5.79, 17.92], [4.58, 5.99, 20.01], [-4.21, 8.8, 20.01], [2.28, 2.99, 22.1], [2.13, 5.79, 22.1], [4.55, 5.99, 24.19], [-4.18, 8.81, 24.17], [2.17, 2.92, 26.4], [2.26, 5.85, 26.45], [-0.18, 0.19, 28.19], [-4.2, 8.74, 28.3], [-0.02, 6.07, 7.68], [-0.21, 2.76, 7.41], [-2.24, 2.94, 9.29], [-2.24, 5.78, 9.49], [0.19, 6.08, 11.76], [-0.18, 2.79, 11.68], [-2.04, 2.99, 13.74], [-2.19, 5.79, 13.74], [0.26, 5.99, 15.83], [-0.17, 2.79, 15.83], [-2.04, 2.99, 17.92], [-2.19, 5.79, 17.92], [0.26, 5.99, 20.01], [-0.17, 2.79, 20.01], [-2.04, 2.99, 22.1], [-2.19, 5.79, 22.1], [0.21, 6.08, 24.1], [-0.19, 2.78, 24.17], [-2.17, 2.97, 26.21], [-2.11, 5.81, 26.34], [0.7, 6.35, 28.76], [-0.29, 2.94, 28.12], [-0.56, 8.92, 48.59], [-4.4, 7.11, 48.59], [-2.69, 3.52, 47.71], [-4.78, 5.02, 47.67], [-2.48, 8.02, 47.61], [-1.4, 4.89, 47.45], [0.62, 8.14, 47.45], [-0.39, 6.52, 47.47], [-2.24, 10.27, 46.42], [-2.72, 5.77, 46.42], [-4.84, 7.27, 45.95], [-0.12, 8.76, 45.95], [-2.48, 8.02, 45.01], [-0.39, 6.52, 44.84], [-2.69, 3.52, 44.82], [-1.34, 9.51, 44.83], [-3.62, 6.52, 44.83], [-4.78, 5.02, 44.67], [-2.43, 5.81, 43.59], [-2.53, 10.22, 43.59], [-0.46, 8.71, 43.36], [-4.5, 7.32, 43.36], [-2.69, 3.52, 42.39], [-4.78, 5.02, 42.12], [-2.48, 8.02, 42.14], [-1.54, 5.02, 42.13], [0.76, 8.02, 42.13], [-0.39, 6.52, 41.87], [-2.26, 10.4, 40.84], [-2.7, 5.64, 40.84], [-4.79, 7.14, 40.75], [-0.17, 8.9, 40.75], [-2.48, 8.02, 39.72], [-0.39, 6.52, 39.46], [-2.69, 3.52, 39.47], [-1.33, 9.52, 39.47], [-3.63, 6.52, 39.47], [-4.78, 5.02, 39.21], [-2.47, 5.9, 38.18], [-2.49, 10.14, 38.18], [-0.4, 8.64, 38.09], [-4.56, 7.4, 38.09], [-2.69, 3.52, 37.06], [-4.78, 5.02, 36.79], [-2.48, 8.02, 36.81], [-1.54, 5.02, 36.8], [0.76, 8.02, 36.8], [-0.39, 6.52, 36.54], [-2.21, 10.31, 35.58], [-2.74, 5.7, 35.53], [-4.82, 7.23, 35.33], [-0.12, 8.81, 35.33], [-2.46, 8.0, 34.23], [-0.41, 6.52, 34.09], [-2.69, 3.52, 34.07], [-1.32, 9.53, 34.11], [-3.63, 6.5, 34.07], [-4.78, 5.01, 33.92], [-2.45, 5.74, 32.89], [-2.53, 10.3, 33.01], [-0.44, 8.8, 32.48], [-4.49, 7.23, 32.48], [-2.68, 3.5, 31.41], [-4.84, 4.98, 31.34], [-2.48, 8.08, 31.17], [-1.65, 5.1, 31.43], [0.84, 7.93, 31.43], [-4.57, 9.55, 31.44], [-2.19, 10.21, 30.4], [-2.76, 5.88, 30.12], [3.62, 5.92, 48.59], [-0.22, 4.11, 48.59], [-6.87, 6.52, 47.71], [-0.6, 2.02, 47.67], [1.7, 5.02, 47.61], [-5.58, 7.89, 47.45], [-3.56, 11.15, 47.45], [-4.57, 9.52, 47.47], [1.94, 7.27, 46.42], [1.46, 2.77, 46.42], [-0.66, 4.27, 45.95], [4.06, 5.76, 45.95], [1.7, 5.02, 45.01], [-4.57, 9.52, 44.84], [-6.87, 6.52, 44.82], [2.84, 6.51, 44.83], [0.56, 3.52, 44.83], [-0.6, 2.01, 44.67], [1.75, 2.81, 43.59], [1.64, 7.22, 43.59], [3.72, 5.71, 43.36], [-0.32, 4.32, 43.36], [-6.87, 6.52, 42.39], [-0.6, 2.02, 42.12], [1.7, 5.02, 42.14], [-5.72, 8.02, 42.13], [-3.42, 11.02, 42.13], [-4.57, 9.52, 41.87], [1.92, 7.4, 40.84], [1.47, 2.64, 40.84], [-0.61, 4.14, 40.75], [4.01, 5.9, 40.75], [1.7, 5.02, 39.72], [-4.57, 9.52, 39.46], [-6.87, 6.52, 39.47], [2.85, 6.52, 39.47], [0.55, 3.52, 39.47], [-0.6, 2.02, 39.21], [1.71, 2.9, 38.18], [1.69, 7.14, 38.18], [3.78, 5.64, 38.09], [-0.38, 4.4, 38.09], [-6.87, 6.52, 37.06], [-0.6, 2.02, 36.79], [1.7, 5.02, 36.81], [-5.72, 8.02, 36.8], [-3.42, 11.02, 36.8], [-4.57, 9.52, 36.54], [1.96, 7.32, 35.54], [1.42, 2.73, 35.59], [-0.65, 4.23, 35.33], [4.04, 5.81, 35.34], [1.69, 5.03, 34.2], [-4.55, 9.52, 34.13], [-6.88, 6.52, 34.13], [2.85, 6.55, 34.09], [0.54, 3.49, 34.12], [-0.61, 2.03, 33.95], [1.78, 2.73, 33.05], [1.65, 7.28, 32.9], [3.77, 5.84, 32.53], [-0.37, 4.21, 32.49], [-6.85, 6.53, 31.56], [-0.57, 2.01, 31.28], [1.72, 4.95, 31.42], [-5.8, 8.11, 31.55], [-3.32, 10.95, 31.55], [-0.42, 6.51, 31.28], [1.91, 7.05, 30.19], [1.41, 2.91, 30.46]], "relaxed_positions_A": [[-4.34, 6.07, 7.68], [0.07, 8.76, 7.41], [-1.96, 8.94, 9.29], [-6.56, 5.78, 9.49], [-4.13, 6.08, 11.76], [0.1, 8.8, 11.68], [-1.76, 8.99, 13.74], [-6.51, 5.79, 13.74], [-4.06, 5.99, 15.83], [0.11, 8.8, 15.83], [-1.76, 8.99, 17.92], [-6.51, 5.79, 17.92], [-4.06, 5.99, 20.01], [0.11, 8.8, 20.01], [-1.76, 8.99, 22.1], [-6.51, 5.79, 22.1], [-4.05, 6.02, 24.21], [0.06, 8.78, 24.17], [-2.03, 8.92, 26.46], [-6.59, 5.77, 26.36], [-3.83, 5.93, 28.43], [-0.02, 8.8, 28.46], [4.3, 6.07, 7.68], [-4.25, 8.76, 7.41], [2.08, 2.94, 9.29], [2.08, 5.78, 9.49], [-0.09, 0.08, 11.76], [-4.22, 8.8, 11.68], [2.28, 2.99, 13.74], [2.13, 5.79, 13.74], [4.58, 5.99, 15.83], [-4.21, 8.8, 15.83], [2.28, 2.99, 17.92], [2.13, 5.79, 17.92], [4.58, 5.99, 20.01], [-4.21, 8.8, 20.01], [2.28, 2.99, 22.1], [2.13, 5.79, 22.1], [4.56, 6.0, 24.17], [-4.2, 8.77, 24.18], [2.17, 2.89, 26.37], [2.26, 5.81, 26.39], [-0.19, 0.17, 28.19], [-4.21, 8.66, 28.29], [-0.02, 6.07, 7.68], [-0.21, 2.76, 7.41], [-2.24, 2.94, 9.29], [-2.24, 5.78, 9.49], [0.19, 6.08, 11.76], [-0.18, 2.79, 11.68], [-2.04, 2.99, 13.74], [-2.19, 5.79, 13.74], [0.26, 5.99, 15.83], [-0.17, 2.79, 15.83], [-2.04, 2.99, 17.92], [-2.19, 5.79, 17.92], [0.26, 5.99, 20.01], [-0.17, 2.79, 20.01], [-2.04, 2.99, 22.1], [-2.19, 5.79, 22.1], [0.22, 6.08, 24.1], [-0.17, 2.78, 24.15], [-2.15, 2.95, 26.17], [-2.1, 5.76, 26.31], [0.78, 6.32, 28.74], [-0.3, 2.89, 28.09], [-0.57, 8.94, 48.49], [-4.4, 7.14, 48.49], [-2.7, 3.54, 47.61], [-4.79, 5.04, 47.57], [-2.48, 8.04, 47.51], [-1.41, 4.91, 47.35], [0.62, 8.17, 47.35], [-0.4, 6.54, 47.37], [-2.25, 10.29, 46.33], [-2.72, 5.79, 46.32], [-4.85, 7.29, 45.85], [-0.13, 8.79, 45.85], [-2.49, 8.04, 44.91], [-0.4, 6.54, 44.74], [-2.7, 3.54, 44.73], [-1.35, 9.53, 44.74], [-3.63, 6.55, 44.74], [-4.79, 5.04, 44.57], [-2.43, 5.84, 43.49], [-2.54, 10.24, 43.49], [-0.47, 8.74, 43.26], [-4.51, 7.35, 43.26], [-2.7, 3.54, 42.29], [-4.79, 5.04, 42.03], [-2.49, 8.04, 42.04], [-1.55, 5.04, 42.03], [0.75, 8.04, 42.03], [-0.4, 6.54, 41.77], [-2.26, 10.42, 40.75], [-2.71, 5.66, 40.74], [-4.8, 7.16, 40.65], [-0.17, 8.92, 40.65], [-2.49, 8.04, 39.63], [-0.4, 6.54, 39.36], [-2.7, 3.54, 39.38], [-1.34, 9.54, 39.37], [-3.64, 6.54, 39.37], [-4.79, 5.04, 39.11], [-2.47, 5.92, 38.08], [-2.5, 10.16, 38.08], [-0.41, 8.66, 37.99], [-4.56, 7.42, 37.99], [-2.7, 3.54, 36.96], [-4.79, 5.04, 36.7], [-2.49, 8.04, 36.71], [-1.55, 5.04, 36.7], [0.75, 8.04, 36.7], [-0.4, 6.54, 36.44], [-2.15, 10.34, 35.53], [-2.82, 5.73, 35.5], [-4.88, 7.25, 35.21], [-0.08, 8.84, 35.21], [-2.48, 8.03, 34.23], [-0.42, 6.55, 34.02], [-2.69, 3.54, 34.01], [-1.33, 9.56, 34.04], [-3.64, 6.52, 34.0], [-4.79, 5.04, 33.8], [-2.39, 5.75, 32.91], [-2.59, 10.34, 33.01], [-0.5, 8.82, 32.41], [-4.44, 7.25, 32.37], [-2.67, 3.52, 31.46], [-4.84, 5.0, 31.32], [-2.47, 8.1, 31.15], [-1.66, 5.13, 31.42], [0.82, 7.95, 31.4], [-4.58, 9.59, 31.4], [-2.17, 10.23, 30.39], [-2.81, 5.9, 30.16], [3.61, 5.94, 48.49], [-0.23, 4.14, 48.49], [-6.88, 6.54, 47.61], [-0.61, 2.04, 47.57], [1.69, 5.04, 47.51], [-5.59, 7.91, 47.35], [-3.56, 11.17, 47.35], [-4.58, 9.54, 47.37], [1.93, 7.29, 46.33], [1.46, 2.79, 46.32], [-0.67, 4.29, 45.85], [4.05, 5.79, 45.85], [1.69, 5.04, 44.91], [-4.58, 9.54, 44.74], [-6.88, 6.54, 44.73], [2.83, 6.53, 44.74], [0.55, 3.55, 44.74], [-0.61, 2.04, 44.57], [1.75, 2.84, 43.49], [1.64, 7.24, 43.49], [3.71, 5.74, 43.26], [-0.33, 4.35, 43.26], [-6.88, 6.54, 42.29], [-0.61, 2.04, 42.03], [1.69, 5.04, 42.04], [-5.73, 8.04, 42.03], [-3.43, 11.04, 42.03], [-4.58, 9.54, 41.77], [1.92, 7.42, 40.75], [1.47, 2.66, 40.74], [-0.62, 4.16, 40.65], [4.01, 5.92, 40.65], [1.69, 5.04, 39.63], [-4.58, 9.54, 39.36], [-6.88, 6.54, 39.38], [2.84, 6.54, 39.37], [0.54, 3.54, 39.37], [-0.61, 2.04, 39.11], [1.71, 2.92, 38.08], [1.68, 7.16, 38.08], [3.77, 5.66, 37.99], [-0.38, 4.42, 37.99], [-6.88, 6.54, 36.96], [-0.61, 2.04, 36.7], [1.69, 5.04, 36.71], [-5.73, 8.04, 36.7], [-3.43, 11.04, 36.7], [-4.58, 9.54, 36.44], [2.01, 7.35, 35.51], [1.35, 2.75, 35.55], [-0.71, 4.26, 35.22], [4.08, 5.83, 35.22], [1.69, 5.05, 34.19], [-4.55, 9.54, 34.06], [-6.89, 6.54, 34.05], [2.85, 6.58, 34.02], [0.53, 3.51, 34.05], [-0.62, 2.05, 33.83], [1.83, 2.74, 33.04], [1.57, 7.32, 32.92], [3.71, 5.89, 32.43], [-0.33, 4.24, 32.43], [-6.86, 6.56, 31.55], [-0.59, 2.04, 31.27], [1.71, 4.98, 31.41], [-5.81, 8.15, 31.51], [-3.33, 10.97, 31.5], [-0.43, 6.53, 31.27], [1.96, 7.05, 30.23], [1.37, 2.95, 30.46]], "largest_force_eV_per_A": 0.037}, "notes_on_the_results": {"warnings": ["NdAlO₃'s bare levels, and so the dipole, are those of its partly filled plane, and may be far from a real surface's. So may the line-up, where the crystals hardly bond.", "The comparison with measurements had no search of the whole zone, and took every spin–orbit shift from r²SCAN, so it doesn't test how the edges of GeTe are found here."]}, "run_times": ["structure search with the learned potential PET-MAD and D3 (206 atoms): 382 s on 16 vCPUs (AMD EPYC).", "r²SCAN+rVV10 potentials and edges of a bulk crystal in our DFT code, 2 runs (2 to 10 atoms): 5 to 11 s each on 16 vCPUs (AMD EPYC).", "HSE06 band edges of a bulk crystal in our DFT code (2 atoms): 11 s on 16 vCPUs (AMD EPYC).", "HSE06 band edges of a bulk crystal in our DFT code (10 atoms): 22 s on 16 vCPUs (AMD EPYC).", "r²SCAN+rVV10 relaxation of a slab in our DFT code, 3 runs (66 to 206 atoms): 88 to 1,139 s each on 16 vCPUs (AMD EPYC, Intel Xeon).", "r²SCAN+rVV10 single point of a slab in our DFT code, 3 runs (66 to 206 atoms): 66 to 363 s each on 16 vCPUs (Intel Xeon).", "HSE06 band edges of GeTe, at listed points and over the zone, in our DFT code (2 atoms): 11 s on 16 vCPUs (AMD EPYC).", "HSE06 band edges of GeTe over the zone, without and with spin–orbit coupling, each started from r²SCAN, in our DFT code (2 atoms): 110 s on 16 vCPUs (Intel Xeon).", "HSE06 band edges of NdAlO₃, at listed points and over the zone, in our DFT code (10 atoms): 15 s on 16 vCPUs (AMD EPYC)."]}